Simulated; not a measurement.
{"property": "nucleation of a metal on a surface: a small cluster, flat against heaped", "metal": "Nb", "atoms": 6, "substrate": "Mo(110)", "series": ["Nb clusters on Mo(110), by the number of atoms", "Clusters of 6 atoms on Mo(110), by the metal", "Clusters of 6 Nb atoms, by the substrate"], "slab": "The slab was cut from the bulk crystal, and its lowest 48 atoms are held. Its cell has 96 atoms.", "method": "Plane-wave PAW DFT, with a dipole correction, a 3×3 k-mesh and 0.15 eV of Gaussian smearing, from which the energies are extrapolated to none. r²SCAN+rVV10 (cutoff 450 eV) chose the structures. RPBE (420 eV) and PBEsol (420 eV) relaxed those again wherever they give a value, with no wider search. Each of these has its own lattice constant. In the DFT code each final energy had a search for lower electronic states with collinear spins, which doesn't try every magnetic order. There is no spin–orbit, zero-point or thermal term, and no vibrations were calculated. The free atom is in each method's lowest state, which needn't be the real atom's.", "search": "The learned potentials PET-MAD-S v1.6.0 and PET-OMat-S v1.0.0 (with D3) relaxed 200 random, grown and altered starts, and any that split or came within 4.3 Å of its periodic image was dropped. r²SCAN+rVV10 at 450 eV on a 2×2 k-mesh shifted off Γ began to relax 15 of their low structures, and went on with 4, of which 2 had the full settings. A potential also chose some of the relaxations' steps, but every structure here ends on DFT's own forces (at most 0.06 eV/Å, or 0.08 in the other relaxed methods).", "definitions": "A cluster is heaped if an atom sits on top of others, or stands over 1.2 Å above one and clearly further from the slab, so an upright one counts. Any other is called flat, and can be tilted, puckered or even three-dimensional. Either may be a saddle. One under which a bond of the slab has parted counts apart, as reacted. Reactions, alloying and defects weren't searched for. But for their difference, the energies are of the lower of flat and heaped, and a positive binding is a gain.", "known_errors": "This method missed our own marks against measurements. In r²SCAN+rVV10, dimers' binding on metals had a median error of 47% (0.09 eV; always guessing the measured median gives 34%), too strong in 6 of 14, with the right sign in 10 of 11 changes over 0.1 eV. Lone atoms' binding, nearly all on metals, had a median error of 26% (0.53 eV; always guessing the measured median gives 15%), too strong in 21 of 26, with the right sign in 48 of 62 changes over 0.1 eV. Whether the flat cluster of six is the lower gave the observed wetting in 50 of 59 pairs, and wrongly said 'wets' in 9 and 'does not wet' in 0, while guessing that metals alone are wetted gets 50. No nitride, silica or passivated face was among these. A search of twice the effort from another seed, on 25 random pairs of this sort, ended over 0.1 eV lower for 8 of 129 structures and as much higher for 1 (by at most 1.2 eV, or 11% of that one's binding against free atoms). It found 6 forms that the first hadn't, and missed 3. With a denser mesh (and a metal one layer thicker) or a wider sheet, the binding per atom of 12 clusters of four against free atoms moved by at most 0.09 eV (2%). Heaped less flat moved by at most 0.11 eV (10% of its mean size), but for one case whose new search missed the lowest heap, by 2.0 eV.", "doubts": ["Some of these results are doubtful; see the notes after them."], "energies_eV": {"heaped less flat, for the whole cluster (positive if flat is lower)": {"r²SCAN+rVV10": 1.63, "RPBE": 1.47, "PBEsol": 1.62}, "binding per atom, against lone adatoms": {"r²SCAN+rVV10": 0.59, "RPBE": 0.55, "PBEsol": 0.66}, "binding of the last atom, against a lone adatom": {"r²SCAN+rVV10": 0.96, "RPBE": 0.89, "PBEsol": 1.06}, "energy per atom over the bulk metal": {"r²SCAN+rVV10": 0.16, "RPBE": 0.14, "PBEsol": 0.2}, "binding per atom, against free atoms": {"r²SCAN+rVV10": 6.6, "RPBE": 6.24, "PBEsol": 7.51}, "binding against two clusters, of 4 and 2 atoms": {"r²SCAN+rVV10": 0.86, "RPBE": 0.73, "PBEsol": 0.94}, "binding against two clusters, of 3 and 3 atoms": {"r²SCAN+rVV10": 1.04, "RPBE": 0.96, "PBEsol": 1.22}}, "agreement_on_the_sign": {"heaped less flat, for the whole cluster (positive if flat is lower)": "all 3 methods agree", "binding per atom, against lone adatoms": "all 3 methods agree"}, "structures_in_r²SCAN+rVV10": {"surface_cell_ang": [[10.89, -7.7], [7.26, 10.27]], "flat": {"shape": "planar", "raised_atoms": 0, "distances_between_neighbours_ang": [2.7, 2.7, 2.74, 2.74, 2.8, 2.8, 2.82, 3.17, 3.17], "each_atom's_nearest_in_the_slab_ang": ["Mo 2.52, Mo 2.57", "Mo 2.58, Mo 2.60", "Mo 2.63, Mo 2.65", "Mo 2.63, Mo 2.65", "Mo 2.52, Mo 2.57", "Mo 2.58, Mo 2.60"], "heights_over_the_clean_slab's_highest_atom_but_H_ang": [2.09, 2.1, 2.18, 2.18, 2.09, 2.1], "largest_move_of_a_slab_atom_but_H_ang": 0.1, "bader_charge_e": 1.02, "atoms'_Hirshfeld_moments_muB": [0.0, 0.0, 0.0, 0.0, 0.0, 0.0], "moment_of_the_cell_muB": 0.0, "work_function_eV": 3.77, "binding_within_the_cluster_lifted_off_and_frozen_eV": 14.67, "binding_of_that_frozen_cluster_to_the_slab_eV": 24.91, "distance_to_its_periodic_image_ang": 6.8, "atoms_from_its_middle_ang": ["Nb 2.27 -2.60 -0.03", "Nb -0.48 -2.59 -0.03", "Nb -1.41 0.05 0.06", "Nb 1.41 -0.05 0.06", "Nb -2.27 2.60 -0.03", "Nb 0.48 2.59 -0.03"], "nearest_slab_atoms_ang": ["Mo 1.37 -3.85 -2.03", "Mo -1.37 3.85 -2.03", "Mo 3.21 -1.31 -2.05", "Mo -3.21 1.31 -2.05", "Mo 1.35 3.85 -2.11", "Mo -1.35 -3.85 -2.11", "Mo 0.45 -1.27 -2.06", "Mo -0.45 1.27 -2.06", "Mo 2.31 1.28 -2.05", "Mo -2.31 -1.28 -2.05", "Mo 4.14 -3.88 -2.07", "Mo -4.14 3.88 -2.07"]}, "heaped": {"shape": "three-dimensional", "raised_atoms": 1, "distances_between_neighbours_ang": [2.54, 2.72, 2.72, 2.77, 2.77, 2.8, 2.8, 2.83, 2.96, 2.97], "each_atom's_nearest_in_the_slab_ang": ["Mo 3.10", "Mo 2.57, Mo 2.60", "Mo 2.58, Mo 2.62, Mo 2.92", "Mo 2.57, Mo 2.65", "Mo 2.58, Mo 2.62, Mo 2.92", "Mo 2.57, Mo 2.65"], "heights_over_the_clean_slab's_highest_atom_but_H_ang": [3.28, 2.12, 2.1, 2.15, 2.1, 2.15], "largest_move_of_a_slab_atom_but_H_ang": 0.24, "bader_charge_e": 1.17, "atoms'_Hirshfeld_moments_muB": [0.0, 0.0, 0.0, 0.0, 0.0, 0.0], "moment_of_the_cell_muB": 0.0, "work_function_eV": 3.79, "binding_within_the_cluster_lifted_off_and_frozen_eV": 16.84, "binding_of_that_frozen_cluster_to_the_slab_eV": 21.11, "distance_to_its_periodic_image_ang": 8.4, "atoms_from_its_middle_ang": ["Nb -0.06 -0.09 0.96", "Nb -1.37 -1.93 -0.20", "Nb -2.39 0.85 -0.22", "Nb -0.05 2.38 -0.16", "Nb 1.60 -1.97 -0.22", "Nb 2.26 0.75 -0.16"], "nearest_slab_atoms_ang": ["Mo 2.36 -0.62 -2.33", "Mo -1.37 2.02 -2.33", "Mo -2.21 -3.13 -2.32", "Mo -3.14 -0.56 -2.23", "Mo 0.52 -3.15 -2.23", "Mo -0.35 -0.49 -2.10", "Mo 1.48 2.09 -2.31", "Mo 3.26 -3.20 -2.28", "Mo -4.10 2.01 -2.28", "Mo 0.47 4.59 -2.28", "Mo 4.17 1.97 -2.28"]}}, "lone_adatom": {"binding_against_the_free_atom_eV": {"r²SCAN+rVV10": 6.01, "RPBE": 5.7, "PBEsol": 6.84}, "in_r²SCAN+rVV10": {"each_atom's_nearest_in_the_slab_ang": ["Mo 2.48, Mo 2.48, Mo 2.82, Mo 2.84"], "heights_over_the_clean_slab's_highest_atom_but_H_ang": [1.89], "largest_move_of_a_slab_atom_but_H_ang": 0.11, "bader_charge_e": 0.34, "atoms'_Hirshfeld_moments_muB": [0.0], "moment_of_the_cell_muB": 0.0, "work_function_eV": 4.39}}, "free_atom's_unpaired_electrons": {"r²SCAN+rVV10": 5.0, "RPBE": 5.0, "PBEsol": 5.0}, "bulk_metal_cohesive_energy_eV": {"r²SCAN+rVV10": 6.76, "RPBE": 6.39, "PBEsol": 7.7}, "clean_slab_in_r²SCAN+rVV10": {"work_function_eV": 4.75}, "other_runs": "Those of the lone adatom, the clean slab and the other references are in this pair's record of two atoms, and each smaller cluster's in its own.", "notes_on_the_results": {"doubts": ["The program questioned the state or energy of the free atom in PBEsol (fractionally_occupied_shell)."]}, "run_times": ["search for a cluster's structures on the learned potential PET-MAD-S v1.6.0 (102 atoms): 748 s on 8 vCPUs (AMD EPYC).", "search for a cluster's structures on the learned potential PET-OMat-S v1.0.0 (102 atoms): 748 s on 8 vCPUs (AMD EPYC).", "r²SCAN+rVV10 points of a first look at a cluster (first steps chosen on PET-MAD-S v1.6.0, corrected to them), in the DFT code, 10 runs (102 atoms): 18 to 27 s each on one H100.", "r²SCAN+rVV10 points of a first look at a cluster (first steps chosen on PET-OMat-S v1.0.0, corrected to them), in the DFT code, 5 runs (102 atoms): 18 to 22 s each on one H100.", "r²SCAN+rVV10 points that relax a cluster (first steps chosen on PET-MAD-S v1.6.0, corrected to them), in the DFT code, 3 runs (102 atoms): 16 to 30 s each on one H100.", "r²SCAN+rVV10 points that relax a cluster, with the search for lower states (first steps chosen on PET-MAD-S v1.6.0, corrected to them), in the DFT code, 2 runs (102 atoms): 82 to 92 s each on one H100.", "RPBE points that relax a cluster, with the search for lower states (first steps chosen on PET-MAD-S v1.6.0, corrected to them), in the DFT code, 2 runs (102 atoms): 39 to 49 s each on one H100.", "PBEsol points that relax a cluster, with the search for lower states (first steps chosen on PET-MAD-S v1.6.0, corrected to them), in the DFT code, 2 runs (102 atoms): 39 to 44 s each on one H100.", "r²SCAN+rVV10 single points of a cluster lifted off its slab, with the search for lower states, in the DFT code, 2 runs (6 atoms): 25 to 27 s each on one H100."]}